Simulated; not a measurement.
{"material": "Pnma MoO₃(100) on F-43m BeSe(110)", "family": "junctions of semiconductors and insulators", "design": {"substrate": "BeSe", "film": "MoO3", "fit": 1}, "method": "One abrupt interface between two stoichiometric slabs in vacuum, at 0 K, with the film strained to the substrate. Indices are on the axes of each space group's standard setting. Each crystal was relaxed beforehand in r²SCAN+rVV10 in VASP. The learned potential PET-MAD ranked its faces and endings, and with D3 chose the arrangement, and but for magnetic metals and some other magnets set the film's thinning and inner displacements and each slab's far face, which DFT holds as they are. r²SCAN+rVV10 in our DFT code (PAW, 480 eV, dipole correction) relaxed up to 6 Å on each side of the interface, and the same atoms of each slab alone, for up to three pairs of endings. The values are those of the pair with the highest work of separation less the cost of its two cuts, which is the potential's less what the bare slabs gain in DFT. Band edges are those of the unstrained bulk crystals in HSE06, plus any spin–orbit shift from r²SCAN in VASP, lined up by the atoms' potentials in each slab's middle, and followed to the interface along any field there.", "check_against_measurements": {"summary": "The valence offsets were compared with published measurements on 103 pairs, whatever face was measured, and the conduction offsets on 40, many of them derived from measured gaps. They were 0.91 and 0.93 eV off (root mean square). Half of the valence offsets were within 0.38 eV, but 19 missed by over 1 eV, and the worst by 3.9 eV. Sorted afterwards, those with a face that is said to be made neutral by a partly filled plane, or with a warning of a field, did no better than predicting no change, and those with a gap of over 6 eV were about 1.2 eV off. The work and the dipole are unchecked. About a fifth of the library was added after this comparison: most of its magnets, ordered alloys and semimetals, every crystal of over 24 atoms, and those with Pr, Nd or a noble gas.", "properties": {"valence offset": {"bar": "missed, with a mean error in a change of 0.92 eV, against a bar of 0.35 and 1.76 for predicting no change", "least_change_taken_as_resolved": "0.95 eV"}, "conduction offset": {"bar": "missed, with a mean error in a change of 0.70 eV, against a bar of 0.35 and 1.42 for predicting no change", "least_change_taken_as_resolved": "0.95 eV"}}}, "known_limit": "Our DFT code often warns that a k-mesh, which is shifted off Γ, lacks the crystal's symmetry. For 107 bulk crystals with that warning, the HSE06 gaps were within 0.1 eV of VASP's. Its effect on the slabs is untested.", "warnings": ["Nothing tests how far the two crystals would react in time, or whether this interface could be grown. Other faces, endings or oxygen contents can give very different values."], "substrate": {"formula": "BeSe", "space_group": "F-43m", "lattice_lengths_A": [5.156, 5.156, 5.156], "face": "(110)", "cells_in_the_ending": 1, "outer_planes_before_relaxing": "BeSe, BeSe at 1.8 Å", "on_the_relaxed_bare_face": "each element's outermost atom lies at a depth of 0.0 Å for Se and 0.5 Å for Be", "hse06_gap_eV": 3.34, "r2scan_rvv10_gap_without_spin_orbit_coupling_eV": 3.06, "spin_orbit_coupling_included": true, "bare_ionisation_energy_eV": 6.39, "bare_electron_affinity_eV": 3.05}, "film": {"formula": "MoO3", "space_group": "Pnma", "lattice_lengths_A": [13.616, 3.687, 3.901], "face": "(100)", "cells_in_the_ending": 1, "outer_planes_before_relaxing": "O, MoO at 1.8 Å, O at 2.2 Å", "on_the_relaxed_bare_face": "each element's outermost atom lies at a depth of 0.0 Å for O and 1.7 Å for Mo", "note": "The lattice lengths are the unstrained crystal's, and the bare levels the strained film's.", "hse06_gap_eV": 3.2, "r2scan_rvv10_gap_without_spin_orbit_coupling_eV": 2.25, "spin_orbit_coupling_included": true, "bare_ionisation_energy_eV": 9.58, "bare_electron_affinity_eV": 6.38}, "fit": "4 cells of MoO₃(100) on 3 of BeSe(110), with [010] along [1-10], in 56.4 Å² and 156 atoms; the film is strained by −0.9% and −1.1% in the plane and +1.5% along its normal", "values": {"valence_offset_eV": -2.6, "conduction_offset_eV": -2.74, "work_of_separation_J_per_m2": 0.52, "shortest_distance_across_A": 1.61, "interface_dipole_eV": 0.59, "alignment": "staggered (type II), with the lower conduction edge in MoO₃ and the higher valence edge in BeSe"}, "standard_errors": {}, "definitions": {"valence_offset_eV": "The film's valence edge less the substrate's.", "conduction_offset_eV": "The film's conduction edge less the substrate's.", "work_of_separation_J_per_m2": "The energy to part the interface into two relaxed slabs, with the film still strained.", "shortest_distance_across_A": "The shortest distance between an atom of the substrate and one of the film.", "interface_dipole_eV": "How far joining raises the film's levels against the substrate's, from where a common vacuum level puts them."}, "search": ["the learned potential PET-MAD, with D3's dispersion, relaxed 32 placings, and has a work of separation of 0.66 J/m² for this one", "BeSe ends, before relaxing and in one cell of its face, in BeSe, BeSe at 1.8 Å", "MoO₃ ends, before relaxing and in one cell of its face, in O, MoO at 1.8 Å, O at 2.2 Å"], "other_endings": [], "bonding": "shortest distance across 1.61 Å (O–Be, the film's atom first); contacts within 1.17 times their covalent radii and 0.7 Å of both atoms' shortest: O–Be 5.3 per nm² at 1.61–1.63 Å", "structure": {"cell_A": [[3.645, 0.0, 0.0], [0.0, 15.467, 0.0], [0.0, 0.0, 51.2]], "symbols": "Be Se Be Se Be Se Be Se Be Se Be Se Be Se Be Se Be Se Be Se Be Se Be Se Be Se Be Se Be Se Be Se Be Se Be Se Be Se Be Se Be Se Be Se Be Se Be Se Be Se Be Se Be Se Be Se Be Se Be Se O Mo O O O O Mo O O Mo O O O O Mo O O Mo O O O O Mo O O Mo O O O O Mo O O Mo O O O O Mo O O Mo O O O O Mo O O Mo O O O O Mo O O Mo O O O O Mo O O Mo O O O O Mo O O Mo O O O O Mo O O Mo O O O O Mo O O Mo O O O O Mo O", "substrate_atoms": 60, "positions_from_the_learned_potential_A": [[1.82, 2.21, 7.06], [0.0, 1.21, 6.51], [0.0, 0.01, 8.39], [1.82, 3.87, 8.45], [1.82, 2.57, 10.28], [0.0, 1.28, 10.26], [0.0, 0.0, 12.08], [1.82, 3.87, 12.08], [1.82, 2.58, 13.9], [0.0, 1.29, 13.9], [0.0, 0.0, 15.73], [1.82, 3.87, 15.73], [1.82, 2.58, 17.55], [0.0, 1.29, 17.55], [3.64, 15.43, 19.34], [1.82, 3.88, 19.35], [1.82, 2.45, 21.09], [3.64, 1.19, 21.12], [3.64, 15.27, 22.93], [1.82, 3.52, 22.92], [1.82, 7.36, 7.06], [0.0, 6.36, 6.51], [0.0, 5.17, 8.39], [1.82, 9.03, 8.45], [1.82, 7.73, 10.28], [0.0, 6.44, 10.26], [0.0, 5.16, 12.08], [1.82, 9.02, 12.08], [1.82, 7.73, 13.9], [0.0, 6.44, 13.9], [0.0, 5.16, 15.73], [1.82, 9.02, 15.73], [1.82, 7.73, 17.55], [0.0, 6.44, 17.55], [3.64, 5.2, 19.48], [1.82, 8.98, 19.39], [1.82, 7.79, 21.37], [3.64, 6.44, 21.39], [3.64, 4.71, 23.0], [1.82, 9.34, 22.97], [1.82, 12.52, 7.06], [0.0, 11.52, 6.51], [0.0, 10.32, 8.39], [1.82, 14.18, 8.45], [1.82, 12.88, 10.28], [0.0, 11.59, 10.26], [0.0, 10.31, 12.08], [1.82, 14.18, 12.08], [1.82, 12.89, 13.9], [0.0, 11.6, 13.9], [0.0, 10.31, 15.73], [1.82, 14.18, 15.73], [1.82, 12.89, 17.55], [0.0, 11.6, 17.55], [3.65, 10.28, 19.38], [1.82, 14.18, 19.29], [1.82, 12.94, 21.14], [3.64, 11.67, 21.09], [3.64, 10.59, 23.05], [1.82, 14.06, 22.96], [1.82, 11.8, 44.69], [1.82, 11.64, 43.03], [1.82, 9.91, 42.79], [3.64, 11.93, 42.47], [1.82, 8.03, 40.61], [3.64, 10.05, 40.31], [0.0, 8.32, 40.06], [0.0, 8.19, 38.39], [1.83, 10.12, 37.76], [1.82, 10.26, 36.09], [1.82, 8.12, 35.85], [0.0, 9.96, 35.54], [1.81, 9.98, 33.7], [3.64, 11.83, 33.39], [3.63, 9.69, 33.15], [3.63, 9.82, 31.48], [1.82, 11.76, 30.86], [1.81, 11.64, 29.2], [1.81, 9.91, 28.94], [3.64, 11.92, 28.55], [1.82, 8.0, 26.92], [3.64, 10.0, 26.37], [3.64, 8.25, 26.39], [3.64, 7.76, 24.78], [1.82, 7.93, 44.69], [1.82, 7.78, 43.03], [1.82, 6.04, 42.79], [3.64, 8.06, 42.47], [1.82, 4.16, 40.61], [3.64, 6.19, 40.31], [0.0, 4.46, 40.06], [0.0, 4.32, 38.39], [1.83, 6.25, 37.76], [1.82, 6.39, 36.09], [1.82, 4.25, 35.85], [0.0, 6.09, 35.54], [1.81, 6.11, 33.7], [3.64, 7.96, 33.39], [3.63, 5.82, 33.15], [3.63, 5.95, 31.48], [1.82, 7.89, 30.86], [1.81, 7.75, 29.21], [1.81, 5.99, 28.97], [3.64, 8.08, 28.68], [1.81, 4.15, 26.59], [3.64, 6.18, 26.89], [3.63, 4.59, 26.27], [3.63, 5.01, 24.59], [1.82, 4.06, 44.69], [1.82, 3.91, 43.03], [1.82, 2.17, 42.79], [3.64, 4.2, 42.47], [1.82, 0.3, 40.61], [3.64, 2.32, 40.31], [0.0, 0.59, 40.06], [0.0, 0.45, 38.39], [1.83, 2.38, 37.76], [1.82, 2.52, 36.09], [1.82, 0.38, 35.85], [0.0, 2.23, 35.54], [1.81, 2.25, 33.7], [3.64, 4.1, 33.39], [3.63, 1.95, 33.15], [3.63, 2.09, 31.48], [1.82, 4.02, 30.86], [1.81, 3.88, 29.21], [1.81, 2.13, 28.92], [3.63, 4.1, 28.58], [1.81, 0.28, 26.57], [3.64, 2.36, 26.28], [3.64, 0.65, 26.11], [3.64, 0.56, 24.38], [1.82, 0.2, 44.69], [1.82, 0.04, 43.03], [1.82, 13.77, 42.79], [3.64, 0.33, 42.47], [1.82, 11.9, 40.61], [3.64, 13.92, 40.31], [0.0, 12.19, 40.06], [0.0, 12.05, 38.39], [1.83, 13.98, 37.76], [1.82, 14.12, 36.09], [1.82, 11.98, 35.85], [0.0, 13.83, 35.54], [1.81, 13.85, 33.7], [3.64, 0.23, 33.39], [3.63, 13.55, 33.15], [3.63, 13.69, 31.48], [1.82, 0.16, 30.86], [1.81, 0.04, 29.2], [1.81, 13.77, 28.91], [3.63, 0.29, 28.53], [1.81, 11.85, 26.57], [3.64, 13.8, 26.04], [3.63, 12.07, 26.02], [3.64, 11.63, 24.33]], "relaxed_positions_A": [[1.82, 2.21, 7.06], [0.0, 1.21, 6.51], [0.0, 0.01, 8.39], [1.82, 3.87, 8.45], [1.82, 2.57, 10.28], [0.0, 1.28, 10.26], [0.0, 0.0, 12.08], [1.82, 3.87, 12.08], [1.82, 2.58, 13.9], [0.0, 1.29, 13.9], [0.0, 0.0, 15.73], [1.82, 3.87, 15.73], [1.82, 2.58, 17.55], [0.0, 1.29, 17.55], [3.64, 15.44, 19.33], [1.82, 3.89, 19.36], [1.82, 2.47, 21.08], [3.64, 1.19, 21.12], [3.64, 15.32, 22.95], [1.82, 3.48, 22.95], [1.82, 7.36, 7.06], [0.0, 6.36, 6.51], [0.0, 5.17, 8.39], [1.82, 9.03, 8.45], [1.82, 7.73, 10.28], [0.0, 6.44, 10.26], [0.0, 5.16, 12.08], [1.82, 9.02, 12.08], [1.82, 7.73, 13.9], [0.0, 6.44, 13.9], [0.0, 5.16, 15.73], [1.82, 9.02, 15.73], [1.82, 7.73, 17.55], [0.0, 6.44, 17.55], [3.64, 5.21, 19.46], [1.82, 8.99, 19.4], [1.82, 7.82, 21.37], [3.64, 6.46, 21.41], [3.64, 4.72, 22.99], [1.82, 9.46, 22.95], [1.82, 12.52, 7.06], [0.0, 11.52, 6.51], [0.0, 10.32, 8.39], [1.82, 14.18, 8.45], [1.82, 12.88, 10.28], [0.0, 11.59, 10.26], [0.0, 10.31, 12.08], [1.82, 14.18, 12.08], [1.82, 12.89, 13.9], [0.0, 11.6, 13.9], [0.0, 10.31, 15.73], [1.82, 14.18, 15.73], [1.82, 12.89, 17.55], [0.0, 11.6, 17.55], [3.64, 10.28, 19.37], [1.82, 14.18, 19.3], [1.82, 12.96, 21.16], [3.64, 11.69, 21.08], [3.64, 10.7, 23.13], [1.82, 14.07, 23.0], [1.82, 11.87, 44.61], [1.82, 11.71, 42.95], [1.82, 9.98, 42.71], [3.65, 12.0, 42.39], [1.82, 8.1, 40.53], [3.65, 10.12, 40.23], [0.0, 8.39, 39.98], [0.01, 8.26, 38.31], [1.83, 10.19, 37.68], [1.83, 10.33, 36.02], [1.82, 8.19, 35.77], [0.0, 10.03, 35.46], [1.81, 10.05, 33.62], [3.64, 11.9, 33.31], [3.64, 9.76, 33.07], [3.63, 9.89, 31.4], [1.82, 11.83, 30.78], [1.82, 11.75, 29.11], [1.82, 10.0, 28.88], [3.64, 11.97, 28.42], [1.82, 8.09, 26.84], [3.64, 10.04, 26.3], [3.64, 8.28, 26.29], [3.64, 7.82, 24.68], [1.82, 8.0, 44.61], [1.82, 7.85, 42.95], [1.82, 6.11, 42.71], [3.65, 8.14, 42.39], [1.82, 4.23, 40.53], [3.65, 6.26, 40.23], [0.0, 4.53, 39.98], [0.01, 4.39, 38.31], [1.83, 6.32, 37.68], [1.83, 6.46, 36.02], [1.82, 4.32, 35.77], [0.0, 6.17, 35.46], [1.81, 6.18, 33.62], [3.64, 8.03, 33.31], [3.64, 5.89, 33.07], [3.63, 6.02, 31.4], [1.82, 7.96, 30.78], [1.82, 7.84, 29.13], [1.82, 6.07, 28.91], [3.64, 8.12, 28.6], [1.82, 4.22, 26.7], [3.64, 6.24, 26.81], [3.64, 4.59, 26.29], [3.64, 4.92, 24.59], [1.82, 4.13, 44.61], [1.82, 3.98, 42.95], [1.82, 2.25, 42.71], [3.65, 4.27, 42.39], [1.82, 0.37, 40.53], [3.65, 2.39, 40.23], [0.0, 0.66, 39.98], [0.01, 0.53, 38.31], [1.83, 2.46, 37.68], [1.83, 2.59, 36.02], [1.82, 0.45, 35.77], [0.0, 2.3, 35.46], [1.81, 2.32, 33.62], [3.64, 4.17, 33.31], [3.64, 2.03, 33.07], [3.63, 2.16, 31.4], [1.82, 4.09, 30.78], [1.82, 3.97, 29.13], [1.82, 2.18, 28.89], [3.64, 4.13, 28.52], [1.82, 0.36, 26.6], [3.64, 2.41, 26.26], [3.64, 0.67, 26.12], [3.64, 0.57, 24.39], [1.82, 0.27, 44.61], [1.82, 0.11, 42.95], [1.82, 13.84, 42.71], [3.65, 0.4, 42.39], [1.82, 11.97, 40.53], [3.65, 13.99, 40.23], [0.0, 12.26, 39.98], [0.01, 12.12, 38.31], [1.83, 14.06, 37.68], [1.83, 14.19, 36.02], [1.82, 12.05, 35.77], [0.0, 13.9, 35.46], [1.81, 13.92, 33.62], [3.64, 0.3, 33.31], [3.64, 13.63, 33.07], [3.63, 13.76, 31.4], [1.82, 0.23, 30.78], [1.82, 0.15, 29.11], [1.82, 13.83, 28.86], [3.64, 0.31, 28.41], [1.82, 11.94, 26.59], [3.64, 13.89, 26.09], [3.64, 12.14, 26.08], [3.64, 11.76, 24.37]], "largest_force_eV_per_A": 0.078}, "run_times": ["structure search with the learned potential PET-MAD and D3 (156 atoms): 692 s on 16 vCPUs (AMD EPYC).", "r²SCAN+rVV10 potentials and edges of a bulk crystal in our DFT code, 2 runs (2 to 16 atoms): 5 to 6 s each on 16 vCPUs (AMD EPYC, Intel Xeon).", "HSE06 band edges of a bulk crystal in our DFT code, 2 runs (2 to 16 atoms): 9 to 13 s each on 16 vCPUs (AMD EPYC, Intel Xeon).", "r²SCAN+rVV10 relaxation of a slab in our DFT code, 3 runs (60 to 156 atoms): 142 to 1,591 s each on 16 vCPUs (Intel Xeon).", "r²SCAN+rVV10 single point of a slab in our DFT code, 3 runs (60 to 156 atoms): 34 to 223 s each on 16 vCPUs (AMD EPYC, Intel Xeon)."]}